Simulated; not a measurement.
{"material": "Fd-3m La₂Zr₂O₇(110) on R-3m Ca₂AsI(0001)", "family": "junctions of semiconductors and insulators", "design": {"substrate": "Ca2AsI", "film": "La2Zr2O7", "fit": 1}, "method": "One abrupt interface between two stoichiometric slabs in vacuum, at 0 K, with the film strained to the substrate. Indices are on the axes of each space group's standard setting. Each crystal was relaxed beforehand in r²SCAN+rVV10 in VASP. The learned potential PET-MAD ranked its faces and endings, and with D3 chose the arrangement, and but for magnetic metals and some other magnets set the film's thinning and inner displacements and each slab's far face, which DFT holds as they are. r²SCAN+rVV10 in our DFT code (PAW, 480 eV, dipole correction) relaxed up to 6 Å on each side of the interface, and the same atoms of each slab alone, for up to three pairs of endings. The values are those of the pair with the highest work of separation less the cost of its two cuts, which is the potential's less what the bare slabs gain in DFT. Band edges are those of the unstrained bulk crystals in HSE06, plus any spin–orbit shift from r²SCAN in VASP, lined up by the atoms' potentials in each slab's middle, and followed to the interface along any field there.", "check_against_measurements": {"summary": "The valence offsets were compared with published measurements on 103 pairs, whatever face was measured, and the conduction offsets on 40, many of them derived from measured gaps. They were 0.91 and 0.93 eV off (root mean square). Half of the valence offsets were within 0.38 eV, but 19 missed by over 1 eV, and the worst by 3.9 eV. Sorted afterwards, those with a face that is said to be made neutral by a partly filled plane, or with a warning of a field, did no better than predicting no change, and those with a gap of over 6 eV were about 1.2 eV off. The work and the dipole are unchecked. About a fifth of the library was added after this comparison: most of its magnets, ordered alloys and semimetals, every crystal of over 24 atoms, and those with Pr, Nd or a noble gas.", "properties": {"valence offset": {"bar": "missed, with a mean error in a change of 0.92 eV, against a bar of 0.35 and 1.76 for predicting no change", "least_change_taken_as_resolved": "0.95 eV"}, "conduction offset": {"bar": "missed, with a mean error in a change of 0.70 eV, against a bar of 0.35 and 1.42 for predicting no change", "least_change_taken_as_resolved": "0.95 eV"}}}, "known_limit": "Our DFT code often warns that a k-mesh, which is shifted off Γ, lacks the crystal's symmetry. For 107 bulk crystals with that warning, the HSE06 gaps were within 0.1 eV of VASP's. Its effect on the slabs is untested.", "warnings": ["Nothing tests how far the two crystals would react in time, or whether this interface could be grown. Other faces, endings or oxygen contents can give very different values."], "caution": "Some of these results are doubtful; see the notes after them.", "substrate": {"formula": "Ca2AsI", "space_group": "R-3m", "lattice_lengths_A": [4.372, 4.372, 22.211], "face": "(0001)", "cells_in_the_ending": 2, "outer_planes_before_relaxing": "I, Ca₂ at 2.3 Å", "on_the_relaxed_bare_face": "each element's outermost atom lies at a depth of 0.0 Å for I, 2.0 Å for Ca and 3.4 Å for As", "hse06_gap_eV": 2.1, "r2scan_rvv10_gap_without_spin_orbit_coupling_eV": 1.8, "spin_orbit_coupling_included": true, "bare_ionisation_energy_eV": 5.05, "bare_electron_affinity_eV": 2.94}, "film": {"formula": "La2Zr2O7", "space_group": "Fd-3m", "lattice_lengths_A": [10.784, 10.784, 10.784], "face": "(110)", "cells_in_the_ending": 1, "outer_planes_before_relaxing": "O₂, LaZr at 0.3 Å, O₂ at 0.7 Å, La₂Zr₂O₆ at 2.2 Å (the cut goes through a plane of O₄, and leaves it partly filled, with O₂)", "on_the_relaxed_bare_face": "each element's outermost atom lies at a depth of 0.0 Å for O, 0.2 Å for La and 0.3 Å for Zr", "note": "The lattice lengths are the unstrained crystal's, and the bare levels the strained film's.", "hse06_gap_eV": 5.55, "r2scan_rvv10_gap_without_spin_orbit_coupling_eV": 4.49, "spin_orbit_coupling_included": true, "bare_ionisation_energy_eV": 6.68, "bare_electron_affinity_eV": 1.13}, "fit": "2 cells of La₂Zr₂O₇(110) on 10 of Ca₂AsI(0001), with [1-10] along [1-100], in 165.5 Å² and 340 atoms; the film is strained by +1.4% and −0.7% in the plane and −0.1% along its normal", "values": {"valence_offset_eV": -1.48, "conduction_offset_eV": 1.97, "work_of_separation_J_per_m2": 0.15, "shortest_distance_across_A": 3.34, "interface_dipole_eV": 0.15, "alignment": "straddling (type I), with the lower conduction edge in Ca₂AsI and the higher valence edge in Ca₂AsI"}, "standard_errors": {}, "definitions": {"valence_offset_eV": "The film's valence edge less the substrate's.", "conduction_offset_eV": "The film's conduction edge less the substrate's.", "work_of_separation_J_per_m2": "The energy to part the interface into two relaxed slabs, with the film still strained.", "shortest_distance_across_A": "The shortest distance between an atom of the substrate and one of the film.", "interface_dipole_eV": "How far joining raises the film's levels against the substrate's, from where a common vacuum level puts them."}, "search": ["the learned potential PET-MAD, with D3's dispersion, relaxed 32 placings, and has a work of separation of 0.16 J/m² for this one", "Ca₂AsI(0001) is made neutral by a partly filled outer plane, and ends, before relaxing and in 2 cells of its face, in I, Ca₂ at 2.3 Å", "La₂Zr₂O₇ ends, before relaxing and in one cell of its face, in O₂, LaZr at 0.3 Å, O₂ at 0.7 Å, La₂Zr₂O₆ at 2.2 Å (the cut goes through a plane of O₄, and leaves it partly filled, with O₂)"], "other_endings": [], "bonding": "shortest distance across 3.34 Å (La–I, the film's atom first); contacts within 1.17 times their covalent radii and 0.7 Å of both atoms' shortest: La–I 1.2 per nm² at 3.34–3.41 Å", "structure": {"cell_A": [[-6.558, -3.786, 0.0], [10.93, -18.931, 0.0], [0.0, 0.0, 57.6]], "symbols": "I Ca Ca As As Ca Ca I I Ca Ca As As Ca Ca I I Ca Ca As As Ca Ca I I Ca Ca As As Ca Ca I I Ca Ca As As Ca Ca I I Ca Ca As As Ca Ca I I Ca Ca As As Ca Ca I I Ca Ca As As Ca Ca I I Ca Ca As As Ca Ca I I Ca Ca As As Ca Ca I I Ca Ca As As Ca Ca I I Ca Ca As As Ca Ca I I Ca Ca As As Ca Ca I I Ca Ca As As Ca Ca I I Ca Ca As As Ca Ca I O O La Zr O O La La Zr Zr O O O O O O O O O O La La Zr Zr O O O O La La Zr Zr O O O O O O O O O O La La Zr Zr O O O O La La Zr Zr O O O O O O O O O O La La Zr Zr O O O O La La Zr Zr O O O O O O O O O O La La Zr Zr O O O O La La Zr Zr O O O O O O O O La Zr O O O O La Zr O O La La Zr Zr O O O O O O O O O O La La Zr Zr O O O O La La Zr Zr O O O O O O O O O O La La Zr Zr O O O O La La Zr Zr O O O O O O O O O O La La Zr Zr O O O O La La Zr Zr O O O O O O O O O O La La Zr Zr O O O O La La Zr Zr O O O O O O O O La Zr O O", "substrate_atoms": 120, "positions_from_the_learned_potential_A": [[6.43, -13.96, 6.78], [4.49, -15.08, 8.99], [8.59, -15.23, 8.8], [6.55, -16.41, 10.48], [2.18, -16.41, 10.22], [4.31, -17.7, 11.74], [6.61, -13.86, 11.83], [8.74, -15.14, 14.04], [4.37, -15.14, 14.04], [6.56, -16.41, 16.29], [2.19, -16.41, 16.29], [6.56, -13.88, 17.74], [2.19, -13.88, 17.74], [4.37, -15.14, 19.18], [2.19, -18.93, 19.18], [2.19, -16.41, 21.44], [6.56, -16.41, 21.44], [6.51, -13.92, 23.67], [4.41, -17.63, 23.75], [2.19, -18.93, 25.05], [4.38, -15.16, 25.29], [6.7, -16.32, 26.72], [2.07, -16.47, 26.55], [6.7, -13.79, 28.78], [4.24, -10.17, 6.78], [2.3, -11.3, 8.99], [6.41, -11.45, 8.8], [4.37, -12.63, 10.48], [-0.0, -12.62, 10.22], [2.13, -13.92, 11.74], [4.42, -10.07, 11.83], [6.56, -11.36, 14.04], [2.19, -11.36, 14.04], [4.37, -12.62, 16.29], [-0.0, -12.62, 16.29], [4.37, -10.1, 17.74], [-0.0, -10.1, 17.74], [2.19, -11.36, 19.18], [0.0, -15.14, 19.18], [-0.0, -12.62, 21.44], [4.37, -12.62, 21.44], [4.34, -10.14, 23.64], [2.26, -13.87, 23.74], [0.01, -15.15, 25.03], [2.21, -11.35, 25.25], [4.53, -12.57, 26.68], [-0.08, -12.66, 26.43], [4.45, -9.93, 28.59], [2.06, -6.39, 6.78], [0.12, -7.51, 8.99], [4.22, -7.66, 8.8], [2.18, -8.84, 10.48], [-2.19, -8.84, 10.22], [-0.06, -10.13, 11.74], [2.24, -6.28, 11.83], [4.37, -7.57, 14.04], [-0.0, -7.57, 14.04], [2.19, -8.83, 16.29], [-2.19, -8.83, 16.29], [2.19, -6.31, 17.74], [-2.19, -6.31, 17.74], [0.0, -7.57, 19.18], [-2.19, -11.36, 19.18], [-2.19, -8.83, 21.44], [2.19, -8.83, 21.44], [2.14, -6.34, 23.61], [0.06, -10.08, 23.69], [-2.18, -11.36, 24.98], [-0.03, -7.59, 25.2], [2.27, -8.71, 26.6], [-2.32, -8.91, 26.46], [2.3, -6.25, 28.68], [-0.13, -2.6, 6.78], [-2.07, -3.73, 8.99], [2.04, -3.88, 8.8], [-0.0, -5.06, 10.48], [-4.37, -5.05, 10.22], [-2.24, -6.35, 11.74], [0.05, -2.5, 11.83], [2.19, -3.79, 14.04], [-2.19, -3.79, 14.04], [-0.0, -5.05, 16.29], [-4.37, -5.05, 16.29], [-0.0, -2.52, 17.74], [6.56, -21.46, 17.74], [-2.19, -3.79, 19.18], [-4.37, -7.57, 19.18], [-4.37, -5.05, 21.44], [-0.0, -5.05, 21.44], [-0.04, -2.55, 23.62], [-2.14, -6.28, 23.68], [2.19, -3.79, 24.98], [-2.17, -3.78, 25.21], [0.14, -5.03, 26.61], [-4.43, -5.09, 26.41], [0.16, -2.49, 28.48], [8.62, -17.75, 6.78], [6.67, -18.87, 8.99], [-0.15, -0.09, 8.8], [-2.19, -1.27, 10.48], [4.37, -20.2, 10.22], [-4.43, -2.56, 11.74], [8.79, -17.64, 11.83], [10.93, -18.93, 14.04], [6.56, -18.93, 14.04], [-2.19, -1.26, 16.29], [4.37, -20.19, 16.29], [8.74, -17.67, 17.74], [4.37, -17.67, 17.74], [6.56, -18.93, 19.18], [4.37, -22.72, 19.18], [4.37, -20.19, 21.44], [-2.19, -1.26, 21.44], [8.69, -17.68, 23.65], [6.62, -21.4, 23.71], [4.38, -22.7, 24.98], [6.55, -18.91, 25.27], [8.87, -20.1, 26.61], [4.27, -20.27, 26.49], [8.95, -17.67, 28.78], [-1.27, -3.98, 50.82], [-4.21, -5.68, 50.81], [-0.21, -1.64, 50.59], [-3.3, -3.86, 50.49], [0.12, -12.73, 50.25], [2.68, -11.25, 50.25], [-3.69, -7.01, 48.82], [-0.37, -5.09, 48.81], [-0.77, -11.82, 48.66], [2.34, -10.03, 48.66], [0.43, -2.75, 48.77], [-1.43, -7.1, 48.66], [0.3, -10.1, 48.76], [4.29, -9.42, 49.01], [-2.94, -4.46, 48.66], [2.01, -5.49, 48.74], [0.03, -12.81, 47.14], [-1.92, -10.72, 47.28], [1.95, -8.48, 47.29], [2.79, -11.21, 47.14], [-0.66, -8.42, 46.99], [-0.04, -1.92, 46.72], [-3.36, -3.75, 46.76], [2.58, -6.47, 46.98], [-1.35, -4.07, 46.49], [0.59, -6.13, 46.47], [-3.28, -8.36, 46.46], [-4.09, -5.65, 46.49], [2.35, -9.85, 44.94], [-0.93, -11.74, 44.94], [-0.39, -5.12, 44.94], [-3.67, -7.01, 44.94], [0.02, -9.61, 44.94], [4.67, -10.09, 44.94], [0.8, -3.39, 44.94], [-1.57, -6.85, 44.94], [3.06, -7.31, 44.94], [-3.84, -2.92, 44.94], [0.58, -6.13, 43.37], [-1.36, -4.1, 43.37], [-4.05, -5.67, 43.37], [-3.28, -8.36, 43.37], [-0.11, -1.8, 43.04], [-0.66, -8.43, 43.04], [2.62, -6.54, 43.04], [-3.39, -3.7, 43.04], [-1.9, -10.73, 42.71], [0.04, -12.76, 42.71], [2.74, -11.2, 42.71], [1.96, -8.51, 42.71], [-3.66, -7.01, 41.13], [-0.39, -5.12, 41.13], [-0.93, -11.74, 41.13], [2.35, -9.85, 41.13], [0.57, -2.98, 41.13], [-1.34, -7.25, 41.13], [0.26, -10.01, 41.13], [4.44, -9.69, 41.13], [-2.95, -4.47, 41.13], [2.17, -5.76, 41.13], [0.04, -12.76, 39.56], [-1.9, -10.73, 39.56], [1.96, -8.51, 39.56], [2.74, -11.2, 39.56], [-0.66, -8.43, 39.23], [-0.11, -1.8, 39.23], [-3.39, -3.7, 39.23], [2.62, -6.54, 39.23], [-1.36, -4.1, 38.9], [0.58, -6.13, 38.9], [-3.27, -8.36, 38.9], [-4.06, -5.67, 38.9], [2.35, -9.85, 37.33], [-0.93, -11.74, 37.33], [-0.39, -5.12, 37.33], [-3.67, -7.01, 37.33], [0.02, -9.61, 37.33], [4.67, -10.09, 37.33], [0.8, -3.39, 37.33], [-1.57, -6.85, 37.33], [3.06, -7.31, 37.33], [-3.84, -2.92, 37.33], [0.59, -6.12, 35.81], [-1.36, -4.06, 35.8], [-4.09, -5.64, 35.79], [-3.29, -8.36, 35.8], [-0.04, -1.93, 35.54], [-0.66, -8.43, 35.25], [2.58, -6.47, 35.28], [-3.36, -3.75, 35.5], [-1.92, -10.72, 34.98], [0.03, -12.81, 35.14], [2.79, -11.21, 35.14], [1.95, -8.48, 34.98], [-3.7, -7.01, 33.44], [-0.38, -5.08, 33.42], [-0.77, -11.83, 33.61], [2.35, -10.04, 33.61], [0.43, -2.74, 33.49], [-1.43, -7.11, 33.6], [0.31, -10.11, 33.51], [4.31, -9.47, 33.29], [-2.94, -4.48, 33.63], [2.01, -5.49, 33.51], [0.13, -12.75, 32.04], [2.68, -11.28, 32.05], [-0.24, -1.57, 31.67], [-3.28, -3.88, 31.79], [-1.27, -4.04, 31.47], [-4.17, -5.69, 31.48], [4.2, -13.45, 50.82], [1.26, -15.15, 50.81], [5.26, -11.1, 50.59], [2.17, -13.32, 50.49], [-5.35, -3.27, 50.25], [-2.79, -1.79, 50.25], [1.77, -16.47, 48.82], [5.09, -14.56, 48.81], [4.69, -21.29, 48.66], [7.8, -19.49, 48.66], [5.9, -12.21, 48.77], [4.04, -16.56, 48.66], [5.77, -19.56, 48.76], [9.75, -18.89, 49.01], [2.52, -13.93, 48.66], [7.48, -14.95, 48.74], [-5.44, -3.34, 47.14], [3.54, -20.18, 47.28], [7.42, -17.94, 47.29], [-2.67, -1.74, 47.14], [4.8, -17.89, 46.99], [5.42, -11.39, 46.72], [2.11, -13.22, 46.76], [8.05, -15.94, 46.98], [4.12, -13.54, 46.49], [6.06, -15.59, 46.47], [2.19, -17.83, 46.46], [1.38, -15.12, 46.49], [7.81, -19.32, 44.94], [4.53, -21.21, 44.94], [5.08, -14.58, 44.94], [1.8, -16.48, 44.94], [5.48, -19.07, 44.94], [-0.79, -0.63, 44.94], [6.27, -12.85, 44.94], [3.89, -16.31, 44.94], [8.53, -16.78, 44.94], [1.63, -12.39, 44.94], [6.05, -15.6, 43.37], [4.11, -13.57, 43.37], [1.41, -15.13, 43.37], [2.19, -17.82, 43.37], [5.35, -11.27, 43.04], [4.81, -17.9, 43.04], [8.08, -16.0, 43.04], [2.07, -13.16, 43.04], [3.56, -20.19, 42.71], [-5.43, -3.29, 42.71], [-2.73, -1.73, 42.71], [7.42, -17.97, 42.71], [1.8, -16.48, 41.13], [5.08, -14.58, 41.13], [4.53, -21.21, 41.13], [7.81, -19.32, 41.13], [6.03, -12.45, 41.13], [4.13, -16.72, 41.13], [5.72, -19.48, 41.13], [9.9, -19.15, 41.13], [2.52, -13.94, 41.13], [7.64, -15.23, 41.13], [-5.43, -3.29, 39.56], [3.56, -20.19, 39.56], [7.42, -17.97, 39.56], [-2.73, -1.73, 39.56], [4.81, -17.9, 39.23], [5.35, -11.27, 39.23], [2.07, -13.16, 39.23], [8.08, -16.0, 39.23], [4.11, -13.57, 38.9], [6.05, -15.6, 38.9], [2.19, -17.82, 38.9], [1.41, -15.13, 38.9], [7.81, -19.32, 37.33], [4.53, -21.21, 37.33], [5.08, -14.58, 37.33], [1.8, -16.48, 37.33], [5.48, -19.07, 37.33], [-0.79, -0.63, 37.33], [6.27, -12.85, 37.33], [3.89, -16.31, 37.33], [8.53, -16.78, 37.33], [1.63, -12.39, 37.33], [6.06, -15.58, 35.8], [4.11, -13.53, 35.79], [1.38, -15.11, 35.8], [2.18, -17.83, 35.8], [5.42, -11.38, 35.52], [4.8, -17.89, 35.27], [8.05, -15.94, 35.29], [2.11, -13.23, 35.51], [3.56, -20.17, 35.01], [-5.45, -3.34, 35.13], [-2.67, -1.73, 35.13], [7.4, -17.95, 35.01], [1.78, -16.5, 33.42], [5.1, -14.57, 33.43], [4.69, -21.27, 33.61], [7.79, -19.48, 33.61], [5.93, -12.27, 33.51], [4.05, -16.58, 33.59], [5.76, -19.55, 33.49], [9.71, -18.81, 33.23], [2.53, -13.95, 33.62], [7.49, -14.98, 33.51], [-5.34, -3.29, 32.06], [-2.76, -1.81, 32.06], [5.27, -11.14, 31.66], [2.17, -13.34, 31.79], [4.2, -13.47, 31.47], [1.3, -15.17, 31.46]], "relaxed_positions_A": [[6.43, -13.96, 6.78], [4.49, -15.08, 8.99], [8.59, -15.23, 8.8], [6.55, -16.41, 10.48], [2.18, -16.41, 10.22], [4.31, -17.7, 11.74], [6.61, -13.86, 11.83], [8.74, -15.14, 14.04], [4.37, -15.14, 14.04], [6.56, -16.41, 16.29], [2.19, -16.41, 16.29], [6.56, -13.88, 17.74], [2.19, -13.88, 17.74], [4.37, -15.14, 19.18], [2.19, -18.93, 19.18], [2.19, -16.41, 21.44], [6.56, -16.41, 21.44], [6.52, -13.92, 23.69], [4.42, -17.64, 23.77], [2.19, -18.93, 25.05], [4.37, -15.16, 25.28], [6.71, -16.32, 26.73], [2.07, -16.47, 26.54], [6.68, -13.8, 28.73], [4.24, -10.17, 6.78], [2.3, -11.3, 8.99], [6.41, -11.45, 8.8], [4.37, -12.63, 10.48], [-0.0, -12.62, 10.22], [2.13, -13.92, 11.74], [4.42, -10.07, 11.83], [6.56, -11.36, 14.04], [2.19, -11.36, 14.04], [4.37, -12.62, 16.29], [0.0, -12.62, 16.29], [4.37, -10.1, 17.74], [0.0, -10.1, 17.74], [2.19, -11.36, 19.18], [0.0, -15.14, 19.18], [0.0, -12.62, 21.44], [4.37, -12.62, 21.44], [4.33, -10.14, 23.67], [2.25, -13.87, 23.76], [0.01, -15.15, 25.03], [2.19, -11.36, 25.26], [4.53, -12.57, 26.69], [-0.1, -12.67, 26.45], [4.46, -9.95, 28.61], [2.06, -6.39, 6.78], [0.12, -7.51, 8.99], [4.22, -7.66, 8.8], [2.18, -8.84, 10.48], [-2.19, -8.84, 10.22], [-0.06, -10.13, 11.74], [2.24, -6.28, 11.83], [4.37, -7.57, 14.04], [0.0, -7.57, 14.04], [2.19, -8.83, 16.29], [-2.19, -8.83, 16.29], [2.19, -6.31, 17.74], [-2.19, -6.31, 17.74], [0.0, -7.57, 19.18], [-2.19, -11.36, 19.18], [-2.19, -8.83, 21.44], [2.19, -8.83, 21.44], [2.14, -6.34, 23.63], [0.05, -10.08, 23.72], [-2.19, -11.36, 25.0], [-0.02, -7.59, 25.21], [2.28, -8.72, 26.63], [-2.32, -8.9, 26.48], [2.29, -6.23, 28.68], [-0.13, -2.6, 6.78], [-2.07, -3.73, 8.99], [2.04, -3.88, 8.8], [-0.0, -5.06, 10.48], [-4.37, -5.05, 10.22], [-2.24, -6.35, 11.74], [0.05, -2.5, 11.83], [2.19, -3.79, 14.04], [-2.19, -3.79, 14.04], [0.0, -5.05, 16.29], [-4.37, -5.05, 16.29], [0.0, -2.52, 17.74], [6.56, -21.46, 17.74], [-2.19, -3.79, 19.18], [-4.37, -7.57, 19.18], [-4.37, -5.05, 21.44], [0.0, -5.05, 21.44], [-0.04, -2.54, 23.64], [-2.14, -6.28, 23.7], [2.19, -3.79, 24.98], [-2.18, -3.78, 25.22], [0.13, -5.02, 26.62], [-4.45, -5.1, 26.42], [0.14, -2.48, 28.5], [8.62, -17.75, 6.78], [6.67, -18.87, 8.99], [-0.15, -0.09, 8.8], [-2.19, -1.27, 10.48], [4.37, -20.2, 10.22], [-4.43, -2.56, 11.74], [8.79, -17.64, 11.83], [10.93, -18.93, 14.04], [6.56, -18.93, 14.04], [-2.19, -1.26, 16.29], [4.37, -20.19, 16.29], [8.74, -17.67, 17.74], [4.37, -17.67, 17.74], [6.56, -18.93, 19.18], [4.37, -22.72, 19.18], [4.37, -20.19, 21.44], [-2.19, -1.26, 21.44], [8.69, -17.68, 23.67], [6.61, -21.4, 23.73], [4.38, -22.7, 24.99], [6.55, -18.92, 25.28], [8.87, -20.09, 26.63], [4.26, -20.27, 26.51], [8.93, -17.66, 28.75], [-1.26, -3.97, 50.82], [-4.21, -5.67, 50.81], [-0.2, -1.63, 50.59], [-3.29, -3.85, 50.49], [0.12, -12.72, 50.25], [2.68, -11.25, 50.25], [-3.69, -7.0, 48.82], [-0.37, -5.08, 48.81], [-0.77, -11.82, 48.66], [2.34, -10.02, 48.66], [0.43, -2.74, 48.77], [-1.43, -7.09, 48.66], [0.31, -10.09, 48.77], [4.29, -9.42, 49.02], [-2.94, -4.46, 48.66], [2.01, -5.48, 48.74], [0.03, -12.8, 47.14], [-1.92, -10.71, 47.28], [1.95, -8.47, 47.29], [2.79, -11.2, 47.14], [-0.66, -8.41, 46.99], [-0.04, -1.92, 46.72], [-3.35, -3.75, 46.76], [2.58, -6.46, 46.98], [-1.35, -4.06, 46.49], [0.59, -6.12, 46.47], [-3.28, -8.36, 46.47], [-4.08, -5.64, 46.49], [2.35, -9.84, 44.94], [-0.93, -11.74, 44.94], [-0.39, -5.11, 44.94], [-3.66, -7.0, 44.94], [0.02, -9.6, 44.94], [4.67, -10.08, 44.94], [0.8, -3.38, 44.94], [-1.57, -6.84, 44.94], [3.06, -7.31, 44.94], [-3.84, -2.91, 44.94], [0.59, -6.12, 43.37], [-1.35, -4.09, 43.37], [-4.05, -5.66, 43.37], [-3.27, -8.35, 43.37], [-0.11, -1.8, 43.04], [-0.66, -8.42, 43.04], [2.62, -6.53, 43.04], [-3.39, -3.69, 43.04], [-1.9, -10.72, 42.71], [0.04, -12.75, 42.71], [2.74, -11.19, 42.71], [1.96, -8.5, 42.71], [-3.66, -7.0, 41.13], [-0.39, -5.11, 41.13], [-0.93, -11.74, 41.13], [2.35, -9.84, 41.13], [0.57, -2.98, 41.13], [-1.34, -7.24, 41.13], [0.26, -10.01, 41.13], [4.44, -9.68, 41.13], [-2.95, -4.47, 41.13], [2.18, -5.75, 41.13], [0.04, -12.75, 39.56], [-1.9, -10.72, 39.56], [1.96, -8.5, 39.56], [2.74, -11.19, 39.56], [-0.66, -8.42, 39.23], [-0.11, -1.8, 39.23], [-3.39, -3.69, 39.23], [2.62, -6.53, 39.23], [-1.35, -4.09, 38.9], [0.58, -6.12, 38.9], [-3.27, -8.35, 38.9], [-4.05, -5.66, 38.9], [2.35, -9.84, 37.33], [-0.93, -11.74, 37.33], [-0.39, -5.11, 37.33], [-3.66, -7.0, 37.33], [0.02, -9.6, 37.33], [4.67, -10.08, 37.33], [0.8, -3.38, 37.33], [-1.57, -6.84, 37.33], [3.06, -7.31, 37.33], [-3.84, -2.91, 37.33], [0.59, -6.12, 35.78], [-1.35, -4.07, 35.78], [-4.08, -5.64, 35.78], [-3.27, -8.35, 35.78], [-0.04, -1.92, 35.54], [-0.66, -8.42, 35.27], [2.58, -6.47, 35.29], [-3.36, -3.75, 35.51], [-1.92, -10.71, 34.98], [0.03, -12.8, 35.13], [2.79, -11.21, 35.13], [1.95, -8.48, 34.97], [-3.68, -7.02, 33.45], [-0.36, -5.1, 33.45], [-0.77, -11.82, 33.61], [2.34, -10.02, 33.61], [0.47, -2.8, 33.51], [-1.41, -7.13, 33.55], [0.31, -10.1, 33.5], [4.33, -9.49, 33.31], [-2.94, -4.48, 33.61], [2.03, -5.51, 33.51], [0.12, -12.72, 32.02], [2.68, -11.25, 32.02], [-0.2, -1.61, 31.71], [-3.28, -3.87, 31.79], [-1.27, -4.0, 31.46], [-4.19, -5.67, 31.45], [4.2, -13.44, 50.82], [1.26, -15.14, 50.81], [5.26, -11.1, 50.59], [2.17, -13.32, 50.49], [-5.34, -3.26, 50.25], [-2.79, -1.78, 50.25], [1.77, -16.47, 48.82], [5.09, -14.55, 48.81], [4.69, -21.28, 48.66], [7.8, -19.48, 48.66], [5.9, -12.21, 48.77], [4.04, -16.56, 48.66], [5.77, -19.56, 48.77], [9.75, -18.88, 49.02], [2.52, -13.92, 48.66], [7.48, -14.94, 48.74], [-5.44, -3.33, 47.14], [3.54, -20.18, 47.28], [7.42, -17.94, 47.29], [-2.67, -1.74, 47.14], [4.8, -17.88, 46.99], [5.42, -11.38, 46.72], [2.11, -13.21, 46.76], [8.05, -15.93, 46.98], [4.12, -13.53, 46.49], [6.06, -15.59, 46.47], [2.19, -17.82, 46.47], [1.38, -15.11, 46.49], [7.81, -19.31, 44.94], [4.53, -21.2, 44.94], [5.08, -14.58, 44.94], [1.8, -16.47, 44.94], [5.49, -19.07, 44.94], [-0.79, -0.62, 44.94], [6.27, -12.85, 44.94], [3.89, -16.3, 44.94], [8.53, -16.77, 44.94], [1.63, -12.38, 44.94], [6.05, -15.59, 43.37], [4.11, -13.56, 43.37], [1.41, -15.12, 43.37], [2.19, -17.81, 43.37], [5.35, -11.26, 43.04], [4.81, -17.89, 43.04], [8.09, -16.0, 43.04], [2.07, -13.16, 43.04], [3.56, -20.18, 42.71], [-5.43, -3.29, 42.71], [-2.73, -1.72, 42.71], [7.42, -17.96, 42.71], [1.8, -16.47, 41.13], [5.08, -14.58, 41.13], [4.53, -21.2, 41.13], [7.81, -19.31, 41.13], [6.03, -12.44, 41.13], [4.13, -16.71, 41.13], [5.72, -19.47, 41.13], [9.9, -19.14, 41.13], [2.52, -13.93, 41.13], [7.64, -15.22, 41.13], [-5.43, -3.28, 39.56], [3.56, -20.18, 39.56], [7.42, -17.96, 39.56], [-2.73, -1.72, 39.56], [4.81, -17.89, 39.23], [5.35, -11.26, 39.23], [2.07, -13.16, 39.23], [8.09, -16.0, 39.23], [4.11, -13.56, 38.9], [6.05, -15.59, 38.9], [2.19, -17.81, 38.9], [1.41, -15.12, 38.9], [7.81, -19.31, 37.33], [4.53, -21.2, 37.33], [5.08, -14.58, 37.33], [1.8, -16.47, 37.33], [5.49, -19.07, 37.33], [-0.79, -0.62, 37.33], [6.27, -12.85, 37.33], [3.89, -16.3, 37.33], [8.53, -16.77, 37.33], [1.63, -12.38, 37.33], [6.05, -15.59, 35.78], [4.12, -13.54, 35.78], [1.38, -15.11, 35.78], [2.19, -17.82, 35.78], [5.41, -11.37, 35.52], [4.8, -17.88, 35.28], [8.05, -15.94, 35.29], [2.11, -13.22, 35.51], [3.56, -20.16, 35.0], [-5.44, -3.34, 35.11], [-2.66, -1.74, 35.11], [7.4, -17.95, 35.0], [1.79, -16.5, 33.47], [5.11, -14.58, 33.46], [4.68, -21.26, 33.6], [7.79, -19.47, 33.6], [5.95, -12.3, 33.52], [4.06, -16.6, 33.55], [5.76, -19.54, 33.47], [9.72, -18.82, 33.22], [2.53, -13.95, 33.61], [7.51, -14.99, 33.51], [-5.35, -3.27, 32.02], [-2.77, -1.78, 32.02], [5.29, -11.14, 31.69], [2.18, -13.33, 31.8], [4.19, -13.44, 31.44], [1.26, -15.13, 31.44]], "largest_force_eV_per_A": 0.073}, "notes_on_the_results": {"warnings": ["Ca₂AsI's bare levels, and so the dipole, are those of its partly filled plane, and may be far from a real surface's. So may the line-up, where the crystals hardly bond.", "La₂Zr₂O₇'s bare levels, and so the dipole, are those of its partly filled plane, and may be far from a real surface's. So may the line-up, where the crystals hardly bond."]}, "run_times": ["structure search with the learned potential PET-MAD and D3 (340 atoms): 815 s on 16 vCPUs (AMD EPYC).", "r²SCAN+rVV10 potentials and edges of a bulk crystal in our DFT code, 2 runs (4 to 22 atoms): 8 to 9 s each on 16 vCPUs (AMD EPYC).", "HSE06 band edges of a bulk crystal in our DFT code (4 atoms): 9 s on 16 vCPUs (AMD EPYC).", "HSE06 band edges of a bulk crystal in our DFT code (22 atoms): 13 s on 60 vCPUs (AMD EPYC).", "r²SCAN+rVV10 relaxation of a slab in our DFT code (340 atoms): 2,656 s on 60 vCPUs (Intel Xeon).", "r²SCAN+rVV10 single point of a slab in our DFT code (340 atoms): 1,405 s on 60 vCPUs (Intel Xeon).", "r²SCAN+rVV10 relaxation of a slab in our DFT code, 2 runs (120 to 220 atoms): 342 to 448 s each on 16 vCPUs (Intel Xeon).", "r²SCAN+rVV10 single point of a slab in our DFT code, 2 runs (120 to 220 atoms): 334 to 681 s each on 16 vCPUs (Intel Xeon)."]}